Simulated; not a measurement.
{"series": "Wet etching of SiF₃–OSiH₃ by water", "what_changes": "the number of explicit waters", "about": "These values are gathered from the members' own records, and the series may have further members that aren't given here. A pair of members is compared in the methods that have both. The methods disagree on it if two put it in opposite orders, each by more than any stated margin, and it's otherwise too close to tell if one is within that margin. Signs are counted likewise. A percentage is null where the mean size is within the margin. Agreement between methods doesn't show that they're right.", "quantities": [{"quantity": "the free-energy barrier at 25 °C, in kJ/mol, as the largest rise from the separate reactants, their complex or an intermediate", "methods_and_checks": ["Each cluster is a free molecule, whose name gives the bond that breaks after a dash, or as atoms 1 and 2 of its SMILES, and one step's rate isn't a film's etch rate. The functionals' values are def2-TZVPD single points by PySCF 2.15.1, in SMD water unless another continuum is named, on B3LYP-D4's structures, which a learned potential proposed, and with B3LYP-D4's vibrations. Any CCSD(T) is Psi4 1.11's DLPNO, with MP2's correction to the basis limit and ωB97M-V's solvation. The separate reactants are the cluster alone, and the etchant with its waters, each at 1 mol/L but for water, which is pure. Every method's barrier is along the path whose top is the lowest found by ωB97M-V, though it may start from a minimum beside that path, and every method's highest free energy is on that same path, which needn't be the lowest by the other methods. These calculations missed their check against measurements. ωB97M-V's barriers are 13 kJ/mol (17%) off on average for molecules in water, and order 49 of 53 clearly different pairs rightly, but its differences are about as far off as the measured ones are large. Against films' etch rates it's 27 kJ/mol (30%) off for Si, Ge and their compounds, and 44 (54%) too low for metals' oxides. It orders only 24 of 35 clear pairs of films rightly, and wrongly makes nitride faster than silica in dilute HF, and Ge slower than Si in H₂O₂."], "members": [{"member": "no further water molecules", "note": "Associative.", "ωB97M-V": 112.0, "PBE0-D3(BJ)": 108.1, "r²SCAN-D4": 103.1, "LC-ωPBE-D3(BJ)": 109.4, "CCSD(T)": 124.2, "ωB97M-V in C-PCM": 112.8}, {"member": "1 further water molecule", "note": "Associative.", "ωB97M-V": 53.3, "PBE0-D3(BJ)": 52.2, "r²SCAN-D4": 43.6, "LC-ωPBE-D3(BJ)": 52.3, "CCSD(T)": 66.1, "ωB97M-V in C-PCM": 62.1}, {"member": "2 further water molecules", "note": "Associative.", "ωB97M-V": 31.9, "PBE0-D3(BJ)": 35.0, "r²SCAN-D4": 27.4, "LC-ωPBE-D3(BJ)": 37.0, "CCSD(T)": 42.5, "ωB97M-V in C-PCM": 35.2}, {"member": "3 further water molecules", "note": "Associative.", "ωB97M-V": 28.0, "PBE0-D3(BJ)": 31.8, "r²SCAN-D4": 28.0, "LC-ωPBE-D3(BJ)": 32.1, "CCSD(T)": 35.7, "ωB97M-V in C-PCM": 34.5}, {"member": "4 further water molecules", "note": "Associative.", "ωB97M-V": 32.4, "PBE0-D3(BJ)": 36.6, "r²SCAN-D4": 30.5, "LC-ωPBE-D3(BJ)": 38.3, "CCSD(T)": 40.8, "ωB97M-V in C-PCM": 39.6}, {"member": "6 further water molecules", "note": "Associative. Its record lists a doubt.", "ωB97M-V": 31.7, "PBE0-D3(BJ)": 27.7, "r²SCAN-D4": 28.5, "LC-ωPBE-D3(BJ)": 33.6, "ωB97M-V in C-PCM": 33.6}], "agreement": {"margin": 4.0, "all methods": {"on_each_member's_sign": {"agree": 6, "disagree": 0}, "on_each_pair's_order": {"agree": 9, "disagree": 0, "too_close_to_tell": 6}}, "PBE0-D3(BJ) against ωB97M-V": {"on_each_member's_sign": {"agree": 6, "disagree": 0}, "on_each_pair's_order": {"agree": 10, "disagree": 0, "too_close_to_tell": 5}, "mean_difference": 0.35, "mean_absolute_difference_as_percent_of_the_mean_size": 6.9, "mean_absolute_difference_in_changes_between_members_as_percent_of_their_mean_size": 14.1}, "r²SCAN-D4 against ωB97M-V": {"on_each_member's_sign": {"agree": 6, "disagree": 0}, "on_each_pair's_order": {"agree": 9, "disagree": 0, "too_close_to_tell": 6}, "mean_difference": -4.7, "mean_absolute_difference_as_percent_of_the_mean_size": 9.7, "mean_absolute_difference_in_changes_between_members_as_percent_of_their_mean_size": 14.6}, "LC-ωPBE-D3(BJ) against ωB97M-V": {"on_each_member's_sign": {"agree": 6, "disagree": 0}, "on_each_pair's_order": {"agree": 10, "disagree": 0, "too_close_to_tell": 5}, "mean_difference": 2.23, "mean_absolute_difference_as_percent_of_the_mean_size": 7.1, "mean_absolute_difference_in_changes_between_members_as_percent_of_their_mean_size": 13.0}, "ωB97M-V in C-PCM against ωB97M-V": {"on_each_member's_sign": {"agree": 6, "disagree": 0}, "on_each_pair's_order": {"agree": 10, "disagree": 0, "too_close_to_tell": 5}, "mean_difference": 4.75, "mean_absolute_difference_as_percent_of_the_mean_size": 9.9, "mean_absolute_difference_in_changes_between_members_as_percent_of_their_mean_size": 12.2}, "CCSD(T) against ωB97M-V": {"on_each_member's_sign": {"agree": 5, "disagree": 0}, "on_each_pair's_order": {"agree": 8, "disagree": 0, "too_close_to_tell": 2}, "mean_difference": 10.3, "mean_absolute_difference_as_percent_of_the_mean_size": 20.1, "mean_absolute_difference_in_changes_between_members_as_percent_of_their_mean_size": 7.4}}}, {"quantity": "the path's highest free energy above the separate reactants at 25 °C, in kJ/mol", "methods_and_checks": ["Each cluster is a free molecule, whose name gives the bond that breaks after a dash, or as atoms 1 and 2 of its SMILES, and one step's rate isn't a film's etch rate. The functionals' values are def2-TZVPD single points by PySCF 2.15.1, in SMD water unless another continuum is named, on B3LYP-D4's structures, which a learned potential proposed, and with B3LYP-D4's vibrations. Any CCSD(T) is Psi4 1.11's DLPNO, with MP2's correction to the basis limit and ωB97M-V's solvation. The separate reactants are the cluster alone, and the etchant with its waters, each at 1 mol/L but for water, which is pure. Every method's barrier is along the path whose top is the lowest found by ωB97M-V, though it may start from a minimum beside that path, and every method's highest free energy is on that same path, which needn't be the lowest by the other methods. These calculations missed their check against measurements. ωB97M-V's barriers are 13 kJ/mol (17%) off on average for molecules in water, and order 49 of 53 clearly different pairs rightly, but its differences are about as far off as the measured ones are large. Against films' etch rates it's 27 kJ/mol (30%) off for Si, Ge and their compounds, and 44 (54%) too low for metals' oxides. It orders only 24 of 35 clear pairs of films rightly, and wrongly makes nitride faster than silica in dilute HF, and Ge slower than Si in H₂O₂."], "members": [{"member": "no further water molecules", "ωB97M-V": 112.0, "PBE0-D3(BJ)": 108.1, "r²SCAN-D4": 103.1, "LC-ωPBE-D3(BJ)": 109.4, "CCSD(T)": 124.2, "ωB97M-V in C-PCM": 112.8}, {"member": "1 further water molecule", "ωB97M-V": 53.3, "PBE0-D3(BJ)": 52.2, "r²SCAN-D4": 43.6, "LC-ωPBE-D3(BJ)": 52.3, "CCSD(T)": 66.1, "ωB97M-V in C-PCM": 62.1}, {"member": "2 further water molecules", "ωB97M-V": 31.9, "PBE0-D3(BJ)": 35.0, "r²SCAN-D4": 27.4, "LC-ωPBE-D3(BJ)": 37.0, "CCSD(T)": 42.5, "ωB97M-V in C-PCM": 35.2}, {"member": "3 further water molecules", "ωB97M-V": 28.0, "PBE0-D3(BJ)": 31.8, "r²SCAN-D4": 25.6, "LC-ωPBE-D3(BJ)": 32.1, "CCSD(T)": 35.7, "ωB97M-V in C-PCM": 34.5}, {"member": "4 further water molecules", "ωB97M-V": 32.4, "PBE0-D3(BJ)": 36.6, "r²SCAN-D4": 29.0, "LC-ωPBE-D3(BJ)": 38.3, "CCSD(T)": 40.8, "ωB97M-V in C-PCM": 39.6}, {"member": "6 further water molecules", "ωB97M-V": 26.2, "PBE0-D3(BJ)": 27.4, "r²SCAN-D4": 21.1, "LC-ωPBE-D3(BJ)": 27.1, "ωB97M-V in C-PCM": 33.6}], "agreement": {"margin": 4.0, "all methods": {"on_each_member's_sign": {"agree": 6, "disagree": 0}, "on_each_pair's_order": {"agree": 10, "disagree": 0, "too_close_to_tell": 5}}, "PBE0-D3(BJ) against ωB97M-V": {"on_each_member's_sign": {"agree": 6, "disagree": 0}, "on_each_pair's_order": {"agree": 12, "disagree": 0, "too_close_to_tell": 3}, "mean_difference": 1.22, "mean_absolute_difference_as_percent_of_the_mean_size": 6.1, "mean_absolute_difference_in_changes_between_members_as_percent_of_their_mean_size": 11.3}, "r²SCAN-D4 against ωB97M-V": {"on_each_member's_sign": {"agree": 6, "disagree": 0}, "on_each_pair's_order": {"agree": 11, "disagree": 0, "too_close_to_tell": 4}, "mean_difference": -5.67, "mean_absolute_difference_as_percent_of_the_mean_size": 12.0, "mean_absolute_difference_in_changes_between_members_as_percent_of_their_mean_size": 10.6}, "LC-ωPBE-D3(BJ) against ωB97M-V": {"on_each_member's_sign": {"agree": 6, "disagree": 0}, "on_each_pair's_order": {"agree": 12, "disagree": 0, "too_close_to_tell": 3}, "mean_difference": 2.07, "mean_absolute_difference_as_percent_of_the_mean_size": 6.9, "mean_absolute_difference_in_changes_between_members_as_percent_of_their_mean_size": 12.7}, "ωB97M-V in C-PCM against ωB97M-V": {"on_each_member's_sign": {"agree": 6, "disagree": 0}, "on_each_pair's_order": {"agree": 11, "disagree": 0, "too_close_to_tell": 4}, "mean_difference": 5.67, "mean_absolute_difference_as_percent_of_the_mean_size": 12.0, "mean_absolute_difference_in_changes_between_members_as_percent_of_their_mean_size": 10.5}, "CCSD(T) against ωB97M-V": {"on_each_member's_sign": {"agree": 5, "disagree": 0}, "on_each_pair's_order": {"agree": 8, "disagree": 0, "too_close_to_tell": 2}, "mean_difference": 10.3, "mean_absolute_difference_as_percent_of_the_mean_size": 20.1, "mean_absolute_difference_in_changes_between_members_as_percent_of_their_mean_size": 7.4}}}]}